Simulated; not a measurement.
{"material": "R-3 MgPSe₃(0001) on P6₃mc GaN(0001)A", "family": "junctions of semiconductors and insulators", "design": {"substrate": "GaN", "film": "MgPSe3", "fit": 1}, "method": "One abrupt interface between two stoichiometric slabs in vacuum, at 0 K, with the film strained to the substrate. Indices are on the axes of each space group's standard setting. Each crystal was relaxed beforehand in r²SCAN+rVV10 in VASP. The learned potential PET-MAD ranked its faces and endings, and with D3 chose the arrangement, and but for magnetic metals and some other magnets set the film's thinning and inner displacements and each slab's far face, which DFT holds as they are. r²SCAN+rVV10 in our DFT code (PAW, 480 eV, dipole correction) relaxed up to 6 Å on each side of the interface, and the same atoms of each slab alone, for up to three pairs of endings. The values are those of the pair with the highest work of separation less the cost of its two cuts, which is the potential's less what the bare slabs gain in DFT. Band edges are those of the unstrained bulk crystals in HSE06, plus any spin–orbit shift from r²SCAN in VASP, lined up by the atoms' potentials in each slab's middle, and followed to the interface along any field there.", "check_against_measurements": {"summary": "The valence offsets were compared with published measurements on 103 pairs, whatever face was measured, and the conduction offsets on 40, many of them derived from measured gaps. They were 0.91 and 0.93 eV off (root mean square). Half of the valence offsets were within 0.38 eV, but 19 missed by over 1 eV, and the worst by 3.9 eV. Sorted afterwards, those with a face that is said to be made neutral by a partly filled plane, or with a warning of a field, did no better than predicting no change, and those with a gap of over 6 eV were about 1.2 eV off. The work and the dipole are unchecked. About a fifth of the library was added after this comparison: most of its magnets, ordered alloys and semimetals, every crystal of over 24 atoms, and those with Pr, Nd or a noble gas.", "properties": {"valence offset": {"bar": "missed, with a mean error in a change of 0.92 eV, against a bar of 0.35 and 1.76 for predicting no change", "least_change_taken_as_resolved": "0.95 eV"}, "conduction offset": {"bar": "missed, with a mean error in a change of 0.70 eV, against a bar of 0.35 and 1.42 for predicting no change", "least_change_taken_as_resolved": "0.95 eV"}}}, "known_limit": "Our DFT code often warns that a k-mesh, which is shifted off Γ, lacks the crystal's symmetry. For 107 bulk crystals with that warning, the HSE06 gaps were within 0.1 eV of VASP's. Its effect on the slabs is untested.", "warnings": ["Nothing tests how far the two crystals would react in time, or whether this interface could be grown. Other faces, endings or oxygen contents can give very different values."], "caution": "Some of these results are doubtful; see the notes after them.", "substrate": {"formula": "GaN", "space_group": "P6_3mc", "lattice_lengths_A": [3.182, 3.182, 5.183], "face": "(0001)A", "cells_in_the_ending": 4, "outer_planes_before_relaxing": "N, Ga₄ at 2.0 Å, N₄ at 2.6 Å", "on_the_relaxed_bare_face": "each element's outermost atom lies at a depth of 0.0 Å for N and 1.1 Å for Ga", "hse06_gap_eV": 3.2, "r2scan_rvv10_gap_without_spin_orbit_coupling_eV": 2.32, "spin_orbit_coupling_included": true, "bare_ionisation_energy_eV": 7.56, "bare_electron_affinity_eV": 4.36}, "film": {"formula": "MgPSe3", "space_group": "R-3", "lattice_lengths_A": [6.392, 6.392, 20.19], "face": "(0001)", "cells_in_the_ending": 1, "outer_planes_before_relaxing": "Se₃, P at 0.6 Å, Mg₂ at 1.7 Å, P at 2.8 Å", "on_the_relaxed_bare_face": "each element's outermost atom lies at a depth of 0.0 Å for Se, 0.6 Å for P and 1.7 Å for Mg", "note": "The lattice lengths are the unstrained crystal's, and the bare levels the strained film's.", "hse06_gap_eV": 3.0, "r2scan_rvv10_gap_without_spin_orbit_coupling_eV": 2.45, "spin_orbit_coupling_included": true, "bare_ionisation_energy_eV": 6.59, "bare_electron_affinity_eV": 3.59}, "fit": "1 cell of MgPSe₃(0001) on 4 of GaN(0001)A, with [11-20] along [11-20], in 35.1 Å² and 102 atoms; the film is strained by −0.4% and −0.4% in the plane and +0.5% along its normal", "values": {"valence_offset_eV": 0.73, "conduction_offset_eV": 0.53, "work_of_separation_J_per_m2": 1.0, "shortest_distance_across_A": 1.61, "interface_dipole_eV": -0.24, "alignment": "staggered (type II), with the lower conduction edge in GaN and the higher valence edge in MgPSe₃"}, "standard_errors": {"valence_offset_eV": 0.15, "conduction_offset_eV": 0.15, "interface_dipole_eV": 0.15}, "definitions": {"valence_offset_eV": "The film's valence edge less the substrate's.", "conduction_offset_eV": "The film's conduction edge less the substrate's.", "work_of_separation_J_per_m2": "The energy to part the interface into two relaxed slabs, with the film still strained.", "shortest_distance_across_A": "The shortest distance between an atom of the substrate and one of the film.", "interface_dipole_eV": "How far joining raises the film's levels against the substrate's, from where a common vacuum level puts them.", "standard_errors": "Rough allowances for tied endings, a field in a slab, charge in r²SCAN's bands or a semimetal's gap on the k-mesh. They aren't statistical, and leave out the method's own error."}, "search": ["the learned potential PET-MAD, with D3's dispersion, relaxed 32 placings of 2 pairs of endings, and has a work of separation of 1.04 J/m² for this one", "GaN(0001)A is made neutral by a partly filled outer plane, and ends, before relaxing and in 4 cells of its face, in N, Ga₄ at 2.0 Å, N₄ at 2.6 Å", "MgPSe₃ ends, before relaxing and in one cell of its face, in Se₃, P at 0.6 Å, Mg₂ at 1.7 Å, P at 2.8 Å"], "other_endings": ["in the same DFT with GaN ending in Ga₃, N₄ at 0.6 Å, Ga₄ at 2.6 Å, which ranks 0.92 J/m² behind: valence offset −1.04 eV, conduction offset −1.23 eV, dipole −0.06 eV and work of separation 0.42 J/m², with a bare ionisation energy of 5.61 eV for GaN and Se–Ga nearest across (its joined cell's furthest atom, of Ga, moved 0.33 Å; less sure, for a field in a slab, next to no gap in the joined cell and states deep in a bare slab's gap)"], "bonding": "shortest distance across 1.61 Å (P–N, the film's atom first); contacts within 1.17 times their covalent radii and 0.7 Å of both atoms' shortest: P–N 2.9 per nm² at 1.61 Å, Mg–N 2.9 per nm² at 2.14 Å, Se–Ga 8.6 per nm² at 2.40–2.55 Å", "structure": {"cell_A": [[6.365, 0.0, 0.0], [-3.182, 5.512, 0.0], [0.0, 0.0, 53.76]], "symbols": "N N N Ga Ga Ga Ga N N N N Ga Ga Ga Ga N N N N Ga Ga Ga Ga N N N N Ga Ga Ga Ga N N N N Ga Ga Ga Ga N N N N Ga Ga Ga Ga N N N N Ga Ga Ga Ga N N N N Ga Ga Ga Ga N N N N Ga Ga Ga Ga N Se Se Se P Mg Mg P Se Se Se Se Se Se P Mg Mg P Se Se Se Se Se Se P Mg Mg P Se Se Se", "substrate_atoms": 72, "positions_from_the_learned_potential_A": [[3.21, 3.69, 6.65], [1.59, 0.89, 6.65], [-0.03, 3.69, 6.66], [1.59, 4.34, 7.26], [2.97, 1.96, 7.26], [-1.59, 4.59, 7.2], [0.22, 1.96, 7.26], [1.59, 4.61, 9.19], [3.2, 1.83, 9.19], [-1.59, 4.59, 9.22], [-0.01, 1.83, 9.19], [4.77, 0.92, 9.83], [3.21, 3.69, 9.83], [1.59, 0.89, 9.83], [-0.02, 3.69, 9.83], [4.77, 0.92, 11.78], [3.18, 3.67, 11.78], [1.59, 0.92, 11.78], [-0.0, 3.67, 11.78], [1.59, 4.59, 12.42], [3.18, 1.84, 12.42], [-1.59, 4.59, 12.42], [-0.0, 1.84, 12.42], [1.59, 4.59, 14.37], [3.18, 1.84, 14.37], [-1.59, 4.59, 14.37], [-0.0, 1.84, 14.37], [4.77, 0.92, 15.01], [3.18, 3.67, 15.01], [1.59, 0.92, 15.01], [-0.0, 3.67, 15.01], [4.77, 0.92, 16.96], [3.18, 3.67, 16.96], [1.59, 0.92, 16.96], [-0.0, 3.67, 16.96], [1.59, 4.59, 17.6], [3.18, 1.84, 17.6], [-1.59, 4.59, 17.6], [-0.0, 1.84, 17.6], [1.59, 4.59, 19.55], [3.18, 1.84, 19.55], [-1.59, 4.59, 19.55], [-0.0, 1.84, 19.55], [4.77, 0.92, 20.19], [3.18, 3.67, 20.19], [1.59, 0.92, 20.19], [-0.0, 3.67, 20.19], [4.77, 0.92, 22.14], [3.18, 3.67, 22.14], [1.59, 0.92, 22.14], [-0.0, 3.67, 22.14], [1.59, 4.59, 22.78], [3.18, 1.84, 22.78], [-1.59, 4.59, 22.78], [-0.0, 1.84, 22.78], [1.58, 4.58, 24.74], [3.2, 1.83, 24.74], [-1.6, 4.6, 24.75], [-0.0, 1.84, 24.74], [4.79, 0.91, 25.36], [3.17, 3.67, 25.34], [1.59, 0.94, 25.34], [-0.01, 3.67, 25.36], [4.81, 0.89, 27.33], [3.17, 3.67, 27.31], [1.6, 0.97, 27.31], [-0.03, 3.67, 27.34], [1.58, 4.57, 27.96], [3.22, 1.83, 27.91], [-1.62, 4.64, 27.83], [0.01, 1.83, 28.02], [0.02, 1.88, 29.95], [-0.11, 5.16, 47.11], [-0.09, 1.47, 47.11], [3.07, 3.3, 47.1], [2.02, 1.47, 46.5], [-1.16, 3.32, 45.39], [2.02, 5.15, 45.38], [2.02, 1.48, 44.28], [0.96, 3.3, 43.67], [4.13, 1.49, 43.67], [-2.21, 5.16, 43.67], [3.08, 3.33, 40.38], [-0.08, 5.14, 40.38], [-0.11, 1.47, 40.38], [2.02, 5.15, 39.77], [2.02, 1.48, 38.67], [-1.16, 3.31, 38.65], [2.02, 5.15, 37.55], [4.14, 1.46, 36.94], [-2.24, 5.16, 36.94], [0.97, 3.33, 36.95], [0.08, 1.6, 33.69], [3.16, 3.04, 33.62], [-0.39, 5.19, 33.6], [-1.14, 3.26, 32.9], [2.0, 5.15, 32.69], [1.54, 1.74, 31.53], [-0.88, 3.04, 30.61], [-2.02, 4.95, 30.19], [1.33, 4.21, 30.46], [3.63, 1.65, 30.29]], "relaxed_positions_A": [[3.21, 3.69, 6.65], [1.59, 0.89, 6.65], [-0.03, 3.69, 6.66], [1.59, 4.34, 7.26], [2.97, 1.96, 7.26], [-1.59, 4.59, 7.2], [0.22, 1.96, 7.26], [1.59, 4.61, 9.19], [3.2, 1.83, 9.19], [-1.59, 4.59, 9.22], [-0.01, 1.83, 9.19], [4.77, 0.92, 9.83], [3.21, 3.69, 9.83], [1.59, 0.89, 9.83], [-0.02, 3.69, 9.83], [4.77, 0.92, 11.78], [3.18, 3.67, 11.78], [1.59, 0.92, 11.78], [0.0, 3.67, 11.78], [1.59, 4.59, 12.42], [3.18, 1.84, 12.42], [-1.59, 4.59, 12.42], [0.0, 1.84, 12.42], [1.59, 4.59, 14.37], [3.18, 1.84, 14.37], [-1.59, 4.59, 14.37], [0.0, 1.84, 14.37], [4.77, 0.92, 15.01], [3.18, 3.67, 15.01], [1.59, 0.92, 15.01], [0.0, 3.67, 15.01], [4.77, 0.92, 16.96], [3.18, 3.67, 16.96], [1.59, 0.92, 16.96], [0.0, 3.67, 16.96], [1.59, 4.59, 17.6], [3.18, 1.84, 17.6], [-1.59, 4.59, 17.6], [0.0, 1.84, 17.6], [1.59, 4.59, 19.55], [3.18, 1.84, 19.55], [-1.59, 4.59, 19.55], [0.0, 1.84, 19.55], [4.77, 0.92, 20.19], [3.18, 3.67, 20.19], [1.59, 0.92, 20.19], [0.0, 3.67, 20.19], [4.77, 0.92, 22.14], [3.18, 3.67, 22.14], [1.59, 0.92, 22.14], [0.0, 3.67, 22.14], [1.59, 4.59, 22.78], [3.18, 1.84, 22.78], [-1.59, 4.59, 22.78], [0.0, 1.84, 22.78], [1.58, 4.59, 24.73], [3.19, 1.84, 24.74], [-1.6, 4.6, 24.75], [-0.01, 1.84, 24.74], [4.78, 0.9, 25.37], [3.17, 3.67, 25.35], [1.59, 0.94, 25.35], [-0.01, 3.68, 25.37], [4.79, 0.88, 27.33], [3.15, 3.68, 27.32], [1.6, 0.97, 27.3], [-0.03, 3.68, 27.34], [1.56, 4.56, 28.01], [3.22, 1.84, 27.94], [-1.63, 4.64, 27.85], [-0.0, 1.83, 28.0], [0.04, 1.92, 29.89], [-0.05, 5.09, 47.14], [-0.03, 1.4, 47.14], [3.12, 3.23, 47.13], [2.07, 1.4, 46.53], [-1.11, 3.24, 45.42], [2.07, 5.08, 45.41], [2.08, 1.4, 44.31], [1.02, 3.22, 43.7], [4.18, 1.41, 43.7], [-2.15, 5.09, 43.7], [3.13, 3.25, 40.41], [-0.03, 5.07, 40.41], [-0.05, 1.39, 40.41], [2.08, 5.08, 39.8], [2.08, 1.4, 38.7], [-1.11, 3.24, 38.68], [2.08, 5.08, 37.58], [4.2, 1.39, 36.97], [-2.18, 5.08, 36.97], [1.03, 3.25, 36.98], [0.16, 1.58, 33.67], [3.22, 2.99, 33.65], [-0.36, 5.15, 33.64], [-1.1, 3.23, 32.91], [2.04, 5.11, 32.76], [1.52, 1.78, 31.43], [-0.86, 3.05, 30.61], [-2.01, 4.95, 30.21], [1.34, 4.26, 30.53], [3.64, 1.68, 30.3]], "largest_force_eV_per_A": 0.044}, "notes_on_the_results": {"warnings": ["The slab of GaN carries a field, by which its levels are put 1.01 eV lower at the interface than in its middle. The values are less sure for that.", "Alone, the slab of GaN has states deep in its gap, as a face that isn't fully reconstructed does. Its bare levels, the dipole and the work may therefore be far from a real surface's, and so may the line-up where the crystals hardly bond.", "The joined cell has next to no gap in r²SCAN, so the offsets depend on how the states there are filled.", "Alone, the slab of GaN has rearranged, moving an atom of N by 2.0 Å. Its bare levels are that slab's, and the work is measured against it."]}, "run_times": ["structure search with the learned potential PET-MAD and D3 (102 atoms): 315 s on 16 vCPUs (AMD EPYC).", "r²SCAN+rVV10 potentials and edges of a bulk crystal in our DFT code, 2 runs (4 to 10 atoms): 6 to 7 s each on 16 vCPUs (AMD EPYC, Intel Xeon).", "HSE06 band edges of a bulk crystal in our DFT code, 2 runs (4 to 10 atoms): 9 to 19 s each on 16 vCPUs (Intel Xeon).", "r²SCAN+rVV10 relaxation of a slab in our DFT code, 5 runs (30 to 102 atoms): 39 to 966 s each on 16 vCPUs (AMD EPYC, Intel Xeon).", "r²SCAN+rVV10 single point of a slab in our DFT code, 5 runs (30 to 102 atoms): 33 to 279 s each on 16 vCPUs (AMD EPYC, Intel Xeon)."]}